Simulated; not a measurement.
{"formula": "MgTaF6", "space_group": "C2/m", "property": "Bader charges", "method": {"name": "r²SCAN, with Bader's analysis of the density", "program": "our DFT code", "known_error": "In our tests on over 100 crystals, our DFT code's and VASP's mean charges of an element differed by 0.01 e in the median, and by about 0.3 e at most, in perchlorates, where our DFT code's match a calculation with all the electrons."}, "notes": ["A Bader charge is not an oxidation state: in a salt it's usually smaller, and in an alloy it also counts how the atoms share the space.", "Our own script averages the atoms' charges, and gives any maximum of the density on a bond between two like atoms of a non-metal or metalloid to those atoms.", "The values leave out spin–orbit coupling.", "The remaining notes are on the crystal's structure and ground state.", "The magnetic orders were compared without spin–orbit coupling, which is strong on Ta, and can change which is lowest.", "r²SCAN can choose the wrong magnetic order, or give one to a crystal that really has none."], "caution": "The crystal's structure or ground state is in some doubt; see the notes after the results.", "values": {"mean_charges_e": {"Mg": 1.81, "Ta": 2.84, "F": -0.78}, "mean_basin_volumes_Å3": {"Mg": 4.5, "Ta": 11.4, "F": 15.8}}, "structure": {"cell": {"a": 8.987, "b": 5.749, "c": 5.218, "beta": 120.56}, "sites": [["Mg", "2a", 0, 0, 0], ["Ta", "2d", 0, 0.5, 0.5], ["F", "4i", 0.2453, 0, 0.3213], ["F", "8j", 0.0485, 0.2436, 0.7852]], "relaxed_in": "r²SCAN", "starting_structure": "a guess, made by putting other elements into a structure that a learned potential had relaxed, and scaling its cell"}, "ground_state": {"method": "r²SCAN", "program": "our DFT code", "energy_above_hull_meV_per_atom": 74, "magnetic_order": "ferromagnetic", "kind_of_order_is_decided_in_this_method": false}, "notes_on_the_results": {"notes": ["The basins leave out 5% of the cell, where the density is under 0.001 electrons per bohr³.", "The remaining notes are on the crystal's structure and ground state.", "The crystal's relaxation began in space group Fm-3m with 8 atoms in the primitive cell, and didn't keep that symmetry.", "The magnetic order is undecided, since the lowest states are too close to rank with confidence.", "The gap depends on the order: in r²SCAN and on the same k-points, another state, with opposed spins and no net moment, has a gap that is 0.06 eV wider.", "Without a U, the gap in r²SCAN of a compound with moments on an open d shell can be several times too narrow."]}, "run_times": {"this_property": ["Our DFT code, r²SCAN single point with Bader charges (32 atoms, 108 k-points, spin-polarised): 66 s on 16 vCPUs (AMD EPYC)."]}}